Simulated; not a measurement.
{"series": "Local modes of v_B–H_i(-1) across hosts", "what_changes": "the host", "about": "These values are gathered from the members' own records, and the series may have further members that aren't given here. A pair of members is compared in the methods that have both. The methods disagree on it if two put it in opposite orders, each by more than any stated margin, and it's otherwise too close to tell if one is within that margin. Signs are counted likewise. A percentage is null where the mean size is within the margin. Agreement between methods doesn't show that they're right.", "quantities": [{"quantity": "the harmonic wavenumber of the highest local vibrational mode of the defect's light atoms and their neighbours, in cm⁻¹", "methods_and_checks": ["Plane-wave PAW DFT in VASP, by finite displacements, in cells of 64 to 224 sites. Each method relaxes the defect itself, on one fixed lattice. A mode counts as local only outside the host's phonon bands, so a defect with none may still vibrate faster than one whose mode lies in a gap between them. Another method's value is for the mode that is highest in r²SCAN, though it may not be that method's own highest. It's r²SCAN's value times their ratio, which may be from a smaller cell or fewer k-points. A small v is a vacancy. For modes of H, r²SCAN passed a check against 43 measured lines, mostly stretches, in Si, Ge, III–V and II–VI compounds and oxides. Taking the anharmonic fundamental where one is given, it was 3.3% off on average and 12% at worst, and its changes between defects in one host were 15% off, with the right sign in all 61 that were over 3%. Ten of those stretches have only a harmonic value, which was 5% too high on average. With the same anharmonic shifts, HSE06 was about 4% off (mostly too high), PBEsol 6% (mostly too low) and RPBE 3%."], "members": [{"member": "bulk hexagonal BN", "note": "In r²SCAN it lies 111% above the host's phonon bands. The light atom with the largest share is H (93%), which is nearest to N at 1.02 Å.", "r²SCAN": 3254.0, "HSE06": 3291.0, "PBEsol": 3080.0, "RPBE": 3189.0}, {"member": "cubic BN", "note": "In r²SCAN it lies 132% above the host's phonon bands. The light atom with the largest share is H (93%), which is nearest to N at 1.04 Å.", "r²SCAN": 3043.0, "HSE06": 3054.0, "PBEsol": 2838.0, "RPBE": 2977.0}], "agreement": {"margin": 10.0, "all methods": {"on_each_member's_sign": {"agree": 2, "disagree": 0}, "on_each_pair's_order": {"agree": 1, "disagree": 0}}, "HSE06 against r²SCAN": {"on_each_member's_sign": {"agree": 2, "disagree": 0}, "on_each_pair's_order": {"agree": 1, "disagree": 0}, "mean_difference": 24.0, "mean_absolute_difference_as_percent_of_the_mean_size": 0.8, "mean_absolute_difference_in_changes_between_members_as_percent_of_their_mean_size": 12.3}, "PBEsol against r²SCAN": {"on_each_member's_sign": {"agree": 2, "disagree": 0}, "on_each_pair's_order": {"agree": 1, "disagree": 0}, "mean_difference": -190.0, "mean_absolute_difference_as_percent_of_the_mean_size": 6.0, "mean_absolute_difference_in_changes_between_members_as_percent_of_their_mean_size": 14.7}, "RPBE against r²SCAN": {"on_each_member's_sign": {"agree": 2, "disagree": 0}, "on_each_pair's_order": {"agree": 1, "disagree": 0}, "mean_difference": -65.5, "mean_absolute_difference_as_percent_of_the_mean_size": 2.1, "mean_absolute_difference_in_changes_between_members_as_percent_of_their_mean_size": 0.5}}}]}